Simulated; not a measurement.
{"formula": "RbCmS2", "space_group": "P6_3/mmc", "property": "Bader charges", "method": {"name": "r²SCAN+rVV10, with Bader's analysis of the density", "program": "our DFT code", "known_error": "In our tests on over 100 crystals, our DFT code's and VASP's mean charges of an element differed by 0.01 e in the median, and by about 0.3 e at most, in perchlorates, where our DFT code's match a calculation with all the electrons."}, "notes": ["A Bader charge is not an oxidation state: in a salt it's usually smaller, and in an alloy it also counts how the atoms share the space.", "Our own script averages the atoms' charges, and gives any maximum of the density on a bond between two like atoms of a non-metal or metalloid to those atoms.", "The values leave out spin–orbit coupling.", "The remaining notes are on the crystal's structure and ground state.", "Nearly all the compounds of Cm from which the hull is built are copies of like elements' compounds, so a missing competing phase is likelier than usual.", "The gap in r²SCAN+rVV10 is typically 20 to 30% too narrow, by our tests.", "With spin–orbit coupling a gap in r²SCAN+rVV10 is usually too narrow, so it needn't be nearer the real one than the gap without.", "r²SCAN+rVV10 can choose the wrong magnetic order, or give one to a crystal that really has none."], "structure": {"cell": {"a": 4.126, "c": 15.268}, "sites": [["Rb", "2c", "1/3", "2/3", 0.25], ["Cm", "2a", 0, 0, 0], ["S", "4f", "1/3", "2/3", 0.5986]], "relaxed_in": "r²SCAN+rVV10", "starting_structure": "a guess, made by putting other elements into another crystal's structure, with its cell estimated from like compounds, by learned potentials and a fit to DFT's volumes"}, "values": {"mean_charges_e": {"Rb": 0.8, "Cm": 1.86, "S": -1.33}, "mean_basin_volumes_Å3": {"Rb": 27.7, "Cm": 19.8, "S": 32.4}}, "ground_state": {"method": "r²SCAN+rVV10", "program": "our DFT code", "energy_above_hull_meV_per_atom": 0, "magnetic_order": "antiferromagnetic"}, "run_times": {"this_property": ["Our DFT code, r²SCAN+rVV10 single point with Bader charges (16 atoms, 150 k-points, spin-polarised): 39 s on 16 vCPUs (Intel Xeon)."]}}